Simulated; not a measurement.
{"series": "O replaced by 2 Br, on bare monoclinic ZrO₂(-111)", "what_changes": "the coverage", "about": "These values are gathered from the members' own records, and the series may have further members that aren't given here. A pair of members is compared in the methods that have both. The methods disagree on it if two put it in opposite orders, each by more than any stated margin, and it's otherwise too close to tell if one is within that margin. Signs are counted likewise. A percentage is null where the mean size is within the margin. Agreement between methods doesn't show that they're right.", "quantities": [{"quantity": "the mean energy of O(surface) + 2 HBr(g) → 2 Br(surface) + H₂O(g), in eV", "methods_and_checks": ["r²SCAN+rVV10, on the lowest structures that a search on learned potentials and DFT's relaxations found. A mean or a change counts from the starting surface. RPBE, rev-vdW-DF2 and HSE06 are single points on the r²SCAN+rVV10 structures and lattice, and of those only rev-vdW-DF2 has dispersion. The cell keeps the untreated lattice, so a modified layer can be strained. Energies have no zero-point, thermal or spin–orbit terms, and none is a barrier. These values haven't been checked against measurements."], "members": [{"member": "0.8 per nm², or 1/3 for each (1×1) cell of the unreconstructed face", "note": "The added atoms lie on the surface, and break none of its back bonds.", "r²SCAN+rVV10": -2.54, "RPBE": -1.37, "rev-vdW-DF2": -2.17, "HSE06": -2.12}, {"member": "1.5 per nm², or 2/3 for each (1×1) cell of the unreconstructed face", "note": "The added atoms lie on the surface, and break none of its back bonds.", "r²SCAN+rVV10": -2.41, "RPBE": -1.24, "rev-vdW-DF2": -2.06, "HSE06": -2.0}, {"member": "3.0 per nm², or 4/3 for each (1×1) cell of the unreconstructed face", "note": "The added atoms lie on the surface, and break none of its back bonds.", "r²SCAN+rVV10": -1.92, "RPBE": -0.76, "rev-vdW-DF2": -1.6, "HSE06": -1.51}, {"member": "5.3 per nm², or 7/3 for each (1×1) cell of the unreconstructed face", "note": "Back bonds broken in the cell, besides those of the atoms that were exchanged: 4. Added atoms that lie beneath a neighbour: 1. Atoms other than H, N, O, S and halogens that lie over 1.2 Å from the starting places that they best match: 2 Zr (up to 5.0 Å; 2 lifted by over 1.5 Å, and at most 3.4).", "r²SCAN+rVV10": -1.07, "RPBE": -0.32, "rev-vdW-DF2": -0.87, "HSE06": -0.77}, {"member": "6.8 per nm², or 3 for each (1×1) cell of the unreconstructed face", "note": "Back bonds broken in the cell, besides those of the atoms that were exchanged: 3. Added atoms that lie beneath a neighbour: 5. Atoms other than H, N, O, S and halogens that lie over 1.2 Å from the starting places that they best match: 2 Zr (up to 6.2 Å; 2 lifted by over 1.5 Å, and at most 4.3).", "r²SCAN+rVV10": -0.82, "RPBE": -0.15, "rev-vdW-DF2": -0.65, "HSE06": -0.56}], "agreement": {"margin": 0.03, "all methods": {"on_each_member's_sign": {"agree": 5, "disagree": 0}, "on_each_pair's_order": {"agree": 10, "disagree": 0}}, "RPBE against r²SCAN+rVV10": {"on_each_member's_sign": {"agree": 5, "disagree": 0}, "on_each_pair's_order": {"agree": 10, "disagree": 0}, "mean_difference": 0.984, "mean_absolute_difference_as_percent_of_the_mean_size": 56.2, "mean_absolute_difference_in_changes_between_members_as_percent_of_their_mean_size": 29.7}, "rev-vdW-DF2 against r²SCAN+rVV10": {"on_each_member's_sign": {"agree": 5, "disagree": 0}, "on_each_pair's_order": {"agree": 10, "disagree": 0}, "mean_difference": 0.282, "mean_absolute_difference_as_percent_of_the_mean_size": 16.1, "mean_absolute_difference_in_changes_between_members_as_percent_of_their_mean_size": 11.5}, "HSE06 against r²SCAN+rVV10": {"on_each_member's_sign": {"agree": 5, "disagree": 0}, "on_each_pair's_order": {"agree": 10, "disagree": 0}, "mean_difference": 0.36, "mean_absolute_difference_as_percent_of_the_mean_size": 20.5, "mean_absolute_difference_in_changes_between_members_as_percent_of_their_mean_size": 9.0}}}, {"quantity": "the rise of the vacuum level over the slab's inside, in eV", "methods_and_checks": [{"for": ["0.8 per nm², or 1/3 for each (1×1) cell of the unreconstructed face", "1.5 per nm², or 2/3 for each (1×1) cell of the unreconstructed face", "3.0 per nm², or 4/3 for each (1×1) cell of the unreconstructed face"], "about": "r²SCAN+rVV10, on the lowest structures that a search on learned potentials and DFT's relaxations found. A mean or a change counts from the starting surface. RPBE, rev-vdW-DF2 and HSE06 are single points on the r²SCAN+rVV10 structures and lattice, and of those only rev-vdW-DF2 has dispersion. The cell keeps the untreated lattice, so a modified layer can be strained. Energies have no zero-point, thermal or spin–orbit terms, and none is a barrier. These values haven't been checked against measurements."}, {"for": ["5.3 per nm², or 7/3 for each (1×1) cell of the unreconstructed face", "6.8 per nm², or 3 for each (1×1) cell of the unreconstructed face"], "about": "r²SCAN+rVV10, on the lowest structures that a search on learned potentials and DFT's relaxations found. A mean or a change counts from the starting surface. RPBE, rev-vdW-DF2 and HSE06 are single points on the r²SCAN+rVV10 structures and lattice, and of those only rev-vdW-DF2 has dispersion. The cell keeps the untreated lattice, so a modified layer can be strained. Energies have no zero-point, thermal or spin–orbit terms, and none is a barrier. These values haven't been checked against measurements. A rebuilt layer's shift of levels depends on the structure that its search ended in, which all the methods share. In 76 such layers a second search moved it by a mean 22% (0.24 eV) in r²SCAN+rVV10, and by up to 2 eV, with a change of sign. It moved 78 plain overlayers' shifts by a mean 4%, and seven of those by 0.05 to 0.5 eV."}], "members": [{"member": "0.8 per nm², or 1/3 for each (1×1) cell of the unreconstructed face", "r²SCAN+rVV10": 0.45, "RPBE": 0.46, "rev-vdW-DF2": 0.41, "HSE06": 0.45}, {"member": "1.5 per nm², or 2/3 for each (1×1) cell of the unreconstructed face", "r²SCAN+rVV10": 0.77, "RPBE": 0.77, "rev-vdW-DF2": 0.69, "HSE06": 0.77}, {"member": "3.0 per nm², or 4/3 for each (1×1) cell of the unreconstructed face", "r²SCAN+rVV10": 1.25, "RPBE": 1.22, "rev-vdW-DF2": 1.09, "HSE06": 1.26}, {"member": "5.3 per nm², or 7/3 for each (1×1) cell of the unreconstructed face", "r²SCAN+rVV10": 1.68, "RPBE": 1.64, "rev-vdW-DF2": 1.48, "HSE06": 1.71}, {"member": "6.8 per nm², or 3 for each (1×1) cell of the unreconstructed face", "r²SCAN+rVV10": 2.07, "RPBE": 2.0, "rev-vdW-DF2": 1.83, "HSE06": 2.15}], "agreement": {"margin": 0.03, "all methods": {"on_each_member's_sign": {"agree": 5, "disagree": 0}, "on_each_pair's_order": {"agree": 10, "disagree": 0}}, "RPBE against r²SCAN+rVV10": {"on_each_member's_sign": {"agree": 5, "disagree": 0}, "on_each_pair's_order": {"agree": 10, "disagree": 0}, "mean_difference": -0.026, "mean_absolute_difference_as_percent_of_the_mean_size": 2.4, "mean_absolute_difference_in_changes_between_members_as_percent_of_their_mean_size": 4.8}, "rev-vdW-DF2 against r²SCAN+rVV10": {"on_each_member's_sign": {"agree": 5, "disagree": 0}, "on_each_pair's_order": {"agree": 10, "disagree": 0}, "mean_difference": -0.144, "mean_absolute_difference_as_percent_of_the_mean_size": 11.6, "mean_absolute_difference_in_changes_between_members_as_percent_of_their_mean_size": 12.5}, "HSE06 against r²SCAN+rVV10": {"on_each_member's_sign": {"agree": 5, "disagree": 0}, "on_each_pair's_order": {"agree": 10, "disagree": 0}, "mean_difference": 0.024, "mean_absolute_difference_as_percent_of_the_mean_size": 1.9, "mean_absolute_difference_in_changes_between_members_as_percent_of_their_mean_size": 4.6}}}, {"quantity": "the energy to take off ZrBr₄(g), in eV", "methods_and_checks": ["r²SCAN+rVV10. Each value is one local removal from the lowest structure that a search found, with ligands from within 5 Å. What stays behind was only relaxed, so a value is an upper bound, and can jump by several eV between members with the atom that was within reach and how well its hole heals. All the methods share those structures, so their agreement doesn't make such a jump a trend in etching. None has been checked against a measurement. RPBE, rev-vdW-DF2 and HSE06 are single points on the r²SCAN+rVV10 structures and lattice, and of those only rev-vdW-DF2 has dispersion. The cell keeps the untreated lattice, so a modified layer can be strained. Energies have no zero-point, thermal or spin–orbit terms, and none is a barrier."], "members": [{"member": "1.5 per nm², or 2/3 for each (1×1) cell of the unreconstructed face", "note": "Bonds cut: 6 Zr–O and 8 Zr–Br. It had none of its 4 ligands, and took 4 from other atoms. With the rest in its lowest known form it would be 8.28 eV in r²SCAN+rVV10.", "r²SCAN+rVV10": 8.8, "RPBE": 4.29, "rev-vdW-DF2": 7.7, "HSE06": 7.07}, {"member": "3.0 per nm², or 4/3 for each (1×1) cell of the unreconstructed face", "note": "Bonds cut: 6 Zr–O and 6 Zr–Br. It had 1 of its 4 ligands, and took 3 from other atoms.", "r²SCAN+rVV10": 5.92, "RPBE": 1.48, "rev-vdW-DF2": 5.06, "HSE06": 4.09}, {"member": "5.3 per nm², or 7/3 for each (1×1) cell of the unreconstructed face", "note": "Bonds cut: 1 Zr–O and 5 Zr–Br. It had 4 of its 4 ligands, but by the net change it left 1 of those behind, and took 1 from other atoms.", "r²SCAN+rVV10": 2.65, "RPBE": -0.13, "rev-vdW-DF2": 2.23, "HSE06": 1.29}, {"member": "6.8 per nm², or 3 for each (1×1) cell of the unreconstructed face", "note": "Bonds cut: 2 Zr–Br. It had 4 of its 4 ligands already.", "r²SCAN+rVV10": 0.59, "RPBE": -1.32, "rev-vdW-DF2": 0.37, "HSE06": -0.44}], "agreement": {"margin": 0.03, "all methods": {"on_each_member's_sign": {"agree": 2, "disagree": 2}, "on_each_pair's_order": {"agree": 6, "disagree": 0}}, "RPBE against r²SCAN+rVV10": {"on_each_member's_sign": {"agree": 2, "disagree": 2}, "on_each_pair's_order": {"agree": 6, "disagree": 0}, "mean_difference": -3.41, "mean_absolute_difference_as_percent_of_the_mean_size": 75.9, "mean_absolute_difference_in_changes_between_members_as_percent_of_their_mean_size": 33.9}, "rev-vdW-DF2 against r²SCAN+rVV10": {"on_each_member's_sign": {"agree": 4, "disagree": 0}, "on_each_pair's_order": {"agree": 6, "disagree": 0}, "mean_difference": -0.65, "mean_absolute_difference_as_percent_of_the_mean_size": 14.5, "mean_absolute_difference_in_changes_between_members_as_percent_of_their_mean_size": 11.0}, "HSE06 against r²SCAN+rVV10": {"on_each_member's_sign": {"agree": 3, "disagree": 1}, "on_each_pair's_order": {"agree": 6, "disagree": 0}, "mean_difference": -1.49, "mean_absolute_difference_as_percent_of_the_mean_size": 33.1, "mean_absolute_difference_in_changes_between_members_as_percent_of_their_mean_size": 9.9}}}]}